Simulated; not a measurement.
{"formula": "Li3MgHg2", "space_group": "P-3m1", "property": "Bader charges", "method": {"name": "r²SCAN, with Bader's analysis of the density", "program": "our DFT code", "known_error": "In our tests on over 100 crystals, our DFT code's and VASP's mean charges of an element differed by 0.01 e in the median, and by about 0.3 e at most, in perchlorates, where our DFT code's match a calculation with all the electrons."}, "notes": ["A Bader charge is not an oxidation state: in a salt it's usually smaller, and in an alloy it also counts how the atoms share the space.", "Our own script averages the atoms' charges, and gives any maximum of the density on a bond between two like atoms of a non-metal or metalloid to those atoms.", "Electrons between the atoms, as in an electride, count as an atom's unless the density has a maximum there.", "The values leave out spin–orbit coupling."], "values": {"mean_charges_e": {"Li": 0.86, "Mg": 1.36, "Hg": -1.96}, "mean_basin_volumes_Å3": {"Li": 3.9, "Mg": 8.7, "Hg": 44.5}}, "structure": {"cell": {"a": 4.641, "c": 5.861}, "sites": [["Li", "1a", 0, 0, 0], ["Li", "2d", "1/3", "2/3", 0.1885], ["Mg", "1b", 0, 0, 0.5], ["Hg", "2d", "1/3", "2/3", 0.7069]], "relaxed_in": "r²SCAN", "starting_structure": "a guess, made by putting other elements into another crystal's structure, and relaxing or resizing it with learned potentials"}, "ground_state": {"method": "r²SCAN", "program": "our DFT code", "energy_above_hull_meV_per_atom": 0, "magnetic_order": "none"}, "run_times": {"this_property": ["Our DFT code, r²SCAN single point with Bader charges (6 atoms, 972 k-points): 19 s on 4 vCPUs (Intel Xeon)."]}}